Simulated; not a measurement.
{"property": "how strain changes a point defect's energies", "host": "zinc-blende GaAs", "formula": "GaAs", "defect": "Ti on a site of Ga", "symbol": "Ti_Ga", "method": "Plane-wave PAW DFT, in a supercell of 256 sites with one k-point away from Γ, Gaussian smearing of 0.01 eV and no symmetry, at 0 K and without vibrations, dispersion or spin–orbit coupling. Each charge starts from its own lowest site, structure and spin, which a search of many sites, rebonded shapes and random moves had found in r²SCAN and HSE06, without strain. HSE06 relaxed the atoms to 0.005 eV/Å without strain, and to 0.01 at each strain of the series. DD-r²SCAN and r²SCAN each moved the atoms again, without strain. Each method has its own lattice and elastic constants, and its cutoff's middle is 390 eV in HSE06, 450 eV in DD-r²SCAN and 450 eV in r²SCAN. DD-r²SCAN is a dielectric-dependent global hybrid on r²SCAN, whose 8.6% of exact exchange is the inverse of r²SCAN's optical permittivity. G₀W₀ gives only the slope of the host's gap, on r²SCAN's orbitals and lattice and among 6×6×6 k-points, and warned that its gap or screening isn't converged. Each relaxed cell was searched for lower electronic states, with an open shell's net spin held. A strained one starts from the unstrained structure and magnetic order, so another form may come lower under strain. Dipoles come from the stress less the perfect supercell's, averaged over the defect's own symmetry. Charged formation energies have Kumagai and Oba's correction, with r²SCAN's static permittivity and its slope in the strain. Their dipoles take the band edge's own slope, in place of the program's estimated offset.", "known_error": "Against measurements, and as a share of their mean size, HSE06 missed the volumes of 12 dopants in Si, Ge, GaAs and diamond by 20% on average, the pressure shifts of 16 levels in Si, Ge, GaAs and InP by 19%, and the traceless dipoles of 6 defects in Si and diamond by 26%, with every clear sign right. Most of those levels' shifts are largely the band's own. No other host was checked, and so no oxide or nitride.", "definitions": "Strain and stress are positive in tension. The conventional cell's a lies along x and its b in the plane of x and y, and tensors are listed as xx, yy, zz, yz, xz and xy. The elastic dipole is minus the formation energy's slope in the strain, with the atoms' chemical potentials fixed. The relaxation volume is that energy's slope in the pressure, where 1 Å³ is 6.24 meV/GPa. It's the crystal's change of volume at a fixed number of sites. An atom's listed neighbours are only its nearest, and may leave out bonds that are over about a tenth longer. A charged defect's values depend on where its electrons go, and have the Fermi level tied to the valence band's top unless they name the conduction band. Where a strain splits either edge, dipoles and slopes take its mean, while the series takes the highest valence state and the lowest conduction one. Under biaxial strain the crystal is a film on the named plane with a free face, and under uniaxial stress a bar along the named direction with free sides, both by linear elasticity. Slopes are for the printed orientation under each equivalent plane or direction. The series takes at each sign the one that lowers the energy most, as if the defect could turn. Each charge is oriented and turned by itself, so the difference of two charges' printed slopes needn't be a level's.", "notes": [], "host_crystal": {"space_group": "F-43m", "a_b_c_Å": {"HSE06": [5.684, 5.684, 5.684], "DD-r²SCAN": [5.658, 5.658, 5.658], "r²SCAN": [5.668, 5.668, 5.668]}, "volume_per_atom_Å3": {"HSE06": 22.95, "DD-r²SCAN": 22.64, "r²SCAN": 22.76}, "bulk_modulus_GPa": {"HSE06": 72, "DD-r²SCAN": 75, "r²SCAN": 72}, "elastic_constants_in_HSE06_GPa": {"C11": 117, "C12": 50, "C44": 60}, "band_gap_eV": {"HSE06": 1.28, "DD-r²SCAN": 1.4, "r²SCAN": 0.96}, "gap_under_pressure_meV_per_GPa": {"HSE06": 117.0, "DD-r²SCAN": 113.9, "r²SCAN": 110.7, "G₀W₀": 123.9}, "dipole_to_add_per_unit_charge_for_the_conduction_band_in_HSE06_eV": [8.4, 8.4, 8.4, 0.0, 0.0, 0.0]}, "states": [{"charge": 1, "net_spin_μB": 0, "structure_in_HSE06": {"point_group_within_0.04_Å": "-43m", "in_words": "One Ti has 4 As at 2.48 Å, and lies on a site of Ga, which in the perfect crystal has 4 neighbours at a mean 2.46 Å.", "nearest_atoms_Å": ["Ti 0.00 0.00 0.00", "As -1.43 -1.43 -1.43", "As 1.43 1.43 -1.43", "As 1.43 -1.43 1.43", "As -1.43 1.43 1.43"]}, "Bader_charges_and_volumes_in_HSE06": "Ti +1.58 e and 12.5 Å³; the perfect host's As -0.82 e and 29.4 Å³; the perfect host's Ga +0.82 e and 16.5 Å³", "elastic_dipole_eV": {"HSE06": [2.4, 2.4, 2.4, 0.0, 0.0, 0.0], "DD-r²SCAN": [2.7, 2.7, 2.7, 0.0, 0.0, 0.0], "r²SCAN": [2.7, 2.7, 2.7, 0.0, 0.0, 0.0]}, "relaxation_volume_Å3": {"HSE06": 5.3, "DD-r²SCAN": 5.8, "r²SCAN": 6.0}, "relaxation_volume_with_the_Fermi_level_at_the_conduction_band_Å3": {"HSE06": 24.1, "DD-r²SCAN": 24.1, "r²SCAN": 23.8}, "slopes_of_the_formation_energy": {"meV_per_%_of_biaxial_strain": {"(0 0 1), (0 1 0), (1 0 0)": {"HSE06": -27, "DD-r²SCAN": -31, "r²SCAN": -31}}, "meV_per_%_of_strain_under_uniaxial_stress": {"[1 1 0], [1 -1 0], [1 0 -1], [0 1 1], [0 1 -1], [1 0 1]": {"HSE06": -13, "DD-r²SCAN": -15, "r²SCAN": -15}}}}, {"charge": 0, "net_spin_μB": 1, "structure_in_HSE06": {"point_group_within_0.04_Å": "-42m", "in_words": "One Ti has 4 As at 2.52 Å, and lies on a site of Ga, which in the perfect crystal has 4 neighbours at a mean 2.46 Å. The largest moments, in μB, are 0.93 on Ti.", "nearest_atoms_Å": ["Ti 0.00 0.00 0.00", "As -1.45 -1.45 -1.47", "As 1.45 1.45 -1.47", "As 1.45 -1.45 1.47", "As -1.45 1.45 1.47"]}, "Bader_charges_and_volumes_in_HSE06": "Ti +1.50 e and 13.3 Å³", "elastic_dipole_eV": {"HSE06": [2.2, 2.2, 3.7, 0.0, 0.0, 0.0], "DD-r²SCAN": [2.4, 2.4, 4.0, 0.0, 0.0, 0.0], "r²SCAN": [2.1, 2.1, 3.8, 0.0, 0.0, 0.0]}, "relaxation_volume_Å3": {"HSE06": 6.1, "DD-r²SCAN": 6.2, "r²SCAN": 5.9}, "slopes_of_the_formation_energy": {"meV_per_%_of_biaxial_strain": {"(0 0 1)": {"HSE06": -12, "DD-r²SCAN": -13, "r²SCAN": -10}, "(0 1 0), (1 0 0)": {"HSE06": -41, "DD-r²SCAN": -44, "r²SCAN": -41}}, "meV_per_%_of_strain_under_uniaxial_stress": {"[1 1 0], [1 -1 0]": {"HSE06": -6, "DD-r²SCAN": -6, "r²SCAN": -5}, "[1 0 -1], [0 1 1], [0 1 -1], [1 0 1]": {"HSE06": -20, "DD-r²SCAN": -21, "r²SCAN": -20}}}}, {"charge": -1, "net_spin_μB": 2, "structure_in_HSE06": {"point_group_within_0.04_Å": "-43m", "in_words": "One Ti has 4 As at 2.55 Å, and lies on a site of Ga, which in the perfect crystal has 4 neighbours at a mean 2.46 Å. The largest moments, in μB, are 1.60 on Ti.", "nearest_atoms_Å": ["Ti 0.00 0.00 0.00", "As -1.47 -1.47 -1.47", "As 1.47 1.47 -1.47", "As 1.47 -1.47 1.47", "As -1.47 1.47 1.47"]}, "Bader_charges_and_volumes_in_HSE06": "Ti +1.29 e and 14.5 Å³", "elastic_dipole_eV": {"HSE06": [3.6, 3.6, 3.6, 0.0, 0.0, 0.0], "DD-r²SCAN": [3.7, 3.7, 3.7, 0.0, 0.0, 0.0], "r²SCAN": [3.2, 3.2, 3.2, 0.0, 0.0, 0.0]}, "relaxation_volume_Å3": {"HSE06": 8.1, "DD-r²SCAN": 8.0, "r²SCAN": 7.1}, "relaxation_volume_with_the_Fermi_level_at_the_conduction_band_Å3": {"HSE06": -10.7, "DD-r²SCAN": -10.3, "r²SCAN": -10.6}, "slopes_of_the_formation_energy": {"meV_per_%_of_biaxial_strain": {"(0 0 1), (0 1 0), (1 0 0)": {"HSE06": -42, "DD-r²SCAN": -43, "r²SCAN": -37}}, "meV_per_%_of_strain_under_uniaxial_stress": {"[1 1 0], [1 -1 0], [1 0 -1], [0 1 1], [0 1 -1], [1 0 1]": {"HSE06": -20, "DD-r²SCAN": -21, "r²SCAN": -18}}}}], "levels": [{"transition": "(+1/0)", "above_the_valence_band_eV": {"HSE06": 0.29, "DD-r²SCAN": 0.42, "r²SCAN": 0.38}, "growth_of_its_distance_from_the_valence_band_meV_per_GPa": {"HSE06": 5, "DD-r²SCAN": 3, "r²SCAN": -1}, "growth_of_its_distance_from_the_conduction_band_meV_per_GPa": {"HSE06": 112, "DD-r²SCAN": 111, "r²SCAN": 111}}, {"transition": "(0/-1)", "notes": ["In r²SCAN it lies outside the gap."], "above_the_valence_band_eV": {"HSE06": 1.15, "DD-r²SCAN": 1.14, "r²SCAN": 0.99}, "growth_of_its_distance_from_the_valence_band_meV_per_GPa": {"HSE06": 12, "DD-r²SCAN": 11, "r²SCAN": 8}, "growth_of_its_distance_from_the_conduction_band_meV_per_GPa": {"HSE06": 105, "DD-r²SCAN": 103, "r²SCAN": 103}}], "agreement_of_the_methods": "Each of the defect's volumes and slopes has 3 methods. Of the 16 that aren't close to zero, they differ on the sign of 1 (the shift of (+1/0) from the valence band), and their range is a median 12% of the largest size. They differ on the order of the charges' volumes.", "series_in_HSE06": {"hydrostatic_pressure": {"volume_change_%": [-1.5, 0.0, 1.5], "pressure_GPa": [1.12, 0.0, -1.04], "band_gap_eV": [1.413, 1.285, 1.158], "charge_+1": {"change_in_formation_energy_meV": [36, 0, -34], "the_same_at_the_conduction_band_meV": [165, 0, -161], "mean_distance_from_Ti_to_its_4_nearest_As_Å": [2.466, 2.475, 2.484]}, "charge_0": {"change_in_formation_energy_meV": [42, 0, -40], "mean_distance_from_Ti_to_its_4_nearest_As_Å": [2.509, 2.522, 2.534]}, "charge_-1": {"change_in_formation_energy_meV": [56, 0, -55], "mean_distance_from_Ti_to_its_4_nearest_As_Å": [2.532, 2.546, 2.559]}, "(+1/0)_above_the_valence_band_eV": [0.296, 0.29, 0.284], "(0/-1)_above_the_valence_band_eV": [1.167, 1.154, 1.139]}, "biaxial_strain_on_(0 0 1)_unless_another_is_named": {"strain_%": [-2.0, -1.0, 0.0, 1.0, 2.0], "stress_GPa": [-2.67, -1.29, 0.0, 1.2, 2.32], "volume_change_per_unit_strain": 1.15, "band_gap_eV": [1.392, 1.342, 1.285, 1.114, 0.947], "rise_of_the_valence_top_beyond_its_mean_slope_meV": [82, 39, 0, 72, 141], "what_spin–orbit_coupling_would_add_to_that_rise_meV": [1, 1, 0, -29, -48], "charge_+1": {"change_in_formation_energy_meV": [119, 62, 0, 41, 74], "the_same_at_the_conduction_band_meV": [226, 119, 0, -129, -264], "mean_distance_from_Ti_to_its_4_nearest_As_Å": [2.461, 2.468, 2.475, 2.483, 2.49]}, "charge_0": {"plane": ["(0 0 1)", "(0 0 1)", null, "(0 1 0)", "(0 1 0)"], "change_in_formation_energy_meV": [9, 9, 0, -46, -99], "mean_distance_from_Ti_to_its_4_nearest_As_Å": [2.505, 2.513, 2.522, 2.531, 2.54]}, "charge_-1": {"change_in_formation_energy_meV": [-12, 0, 0, -117, -235], "mean_distance_from_Ti_to_its_4_nearest_As_Å": [2.526, 2.536, 2.546, 2.556, 2.566]}, "(+1/0)_above_the_valence_band_eV": [0.18, 0.237, 0.29, 0.203, 0.118], "(0/-1)_above_the_valence_band_eV": [1.133, 1.145, 1.154, 1.083, 1.018], "notes": ["At +2%, (0/-1) lies in the conduction band, so the charge -1 isn't stable in the gap there, though the supercell holds it."]}, "uniaxial_stress_along_[1 1 0]_unless_another_is_named": {"strain_%": [-1.0, 0.0, 1.0], "stress_GPa": [-1.25, 0.0, 1.19], "volume_change_per_unit_strain": 0.56, "band_gap_eV": [1.27, 1.285, 1.2], "rise_of_the_valence_top_beyond_its_mean_slope_meV": [59, 0, 34], "what_spin–orbit_coupling_would_add_to_that_rise_meV": [-24, 0, -7], "charge_+1": {"change_in_formation_energy_meV": [70, 0, 18], "the_same_at_the_conduction_band_meV": [55, 0, -66], "mean_distance_from_Ti_to_its_4_nearest_As_Å": [2.471, 2.475, 2.479]}, "charge_0": {"direction": ["[1 1 0]", null, "[1 0 -1]"], "change_in_formation_energy_meV": [3, 0, -22], "mean_distance_from_Ti_to_its_4_nearest_As_Å": [2.517, 2.522, 2.526]}, "charge_-1": {"change_in_formation_energy_meV": [-41, 0, -56], "mean_distance_from_Ti_to_its_4_nearest_As_Å": [2.541, 2.546, 2.551]}, "(+1/0)_above_the_valence_band_eV": [0.224, 0.29, 0.25], "(0/-1)_above_the_valence_band_eV": [1.11, 1.154, 1.119]}}, "run_times": ["HSE06 relaxation and search for lower states of the perfect supercell, in the DFT code (256 atoms): 90 s on one H200.", "HSE06 relaxation and search for lower states, in the DFT code, 3 runs (256 atoms): 98 to 243 s each on one H200.", "HSE06 relaxations and searches for lower states under strain of the perfect supercell, in the DFT code, 5 runs (256 atoms): 169 to 315 s each on one H200.", "HSE06 relaxations and searches for lower states under strain, in the DFT code, 3 runs (256 atoms): 688 to 1,599 s each on one H200.", "DD-r²SCAN relaxation and search for lower states of the perfect supercell, in the DFT code (256 atoms): 122 s on one H200.", "DD-r²SCAN relaxation and search for lower states, in the DFT code, 3 runs (256 atoms): 118 to 240 s each on one H200.", "r²SCAN relaxation and search for lower states of the perfect supercell, in the DFT code (256 atoms): 281 s on 32 vCPUs (AMD EPYC).", "r²SCAN relaxation and search for lower states, in the DFT code, 3 runs (256 atoms): 579 to 1,117 s each on 32 vCPUs (Intel Xeon)."]}